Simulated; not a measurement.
{"reaction": "SnCl4 + SiH3 → SnCl3 + SiH3Cl", "what": "Abstraction in the gas: SiH3 takes Cl from Sn.", "about": "One reaction of two uncharged molecules in the gas. The first is a precursor for atomic layer or chemical vapour deposition, a fragment of one or the product of its earlier exchanges, and the other a co-reactant, etchant, by-product or radical that it may meet. Such reactions run where doses overlap, and are only analogues of those on a surface. The reaction was listed by rule, so the same pair may react faster in another way, and its molecules may never have been made. Each is taken as a monomer, though some, such as BH3 and many of Al's, dimerise. Formulas show which atoms are joined, and no multiple bonds.", "method": {"program": "PySCF 2.15.1, in Gaussian basis sets with density fitting. Elements beyond Kr have scalar-relativistic core potentials, and lighter ones no relativity.", "search": "The learned potential OrbMol-v2 searched each molecule's shapes, conformers and spins. It sought the path from random guesses with the bonds half made, and by drawing the free molecules together, and followed each saddle down on both sides. Isomers of one complex are taken to interconvert freely.", "structures": "The lowest few forms of each molecule and the lowest path's saddles were relaxed in ωB97X-D3(BJ), in def2-TZVP with def2-SVP on C and H. So were that path's intermediates, and the reactants' complex and the deepest one where the potential binds them by over 34 kJ/mol, in one whole spin. That functional also gave the harmonic vibrations (by finite differences), the dipoles, the Mayer bond orders and the Hirshfeld charges, whose free atoms are spherical, spin-restricted Hartree–Fock ones.", "energies": "Single points on those structures in def2-TZVPD, with no counterpoise correction. ωB97M-V is the main method, and each molecule has the spin that is lowest in it. Open shells are unrestricted, and so is a singlet saddle, pair's complex or molecule with a partly filled d shell, where ωB97X-D3(BJ) finds that lower. Those states were tested for stability only in that functional, from which the others start. The d⁰ molecules of Cr, Ru and Os were tested too, unless a doubt says otherwise, but are taken as open shells only where all four functionals prefer that by 8 kJ/mol or more, since exact exchange favours it. Other singlet molecules are restricted and untested. r²SCAN has no exact exchange, and usually puts barriers too low. Spin–orbit coupling is left out, but for the levels of free O, OH and halogen atoms, which are from separate first-order PBE0 runs in our DFT code.", "CCSD(T)": "On restricted Hartree–Fock orbitals with a frozen core, in def2-TZVPP, plus MP2's change on going to def2-QZVPP. It isn't extrapolated to a complete basis. Transition metals' outer s and p shells, and the d shells of Ga to Br and In to I, are correlated in these valence bases with no counterpoise correction, which overbinds their saddles and complexes (by up to 26 kJ/mol, or 39%, in a few tests in MP2).", "thermal_terms": "Ideal gases at 1 bar, of rigid rotors with unscaled harmonic vibrations, each in one conformer. The entropy of modes under about 100 cm⁻¹ is damped by Grimme's formula. All the methods share these terms.", "rates": "Transition-state theory from the free reactants over each saddle, with Eckart's tunnelling. That is in series with their meeting, as hard spheres 5 Å across, and with the products' parting, by detailed balance with such a meeting (or for a single product, with its falling apart at kT/h). They're forward rates, in the limit of high pressure, with any complex in a steady state. An error of 10 kJ/mol changes one eightfold at 300 °C. The shared entropies' error can be tenfold too, and isn't in the spread."}, "known_errors": ["Against measurements on small molecules, ωB97M-V missed three of our five marks. Its reaction enthalpies are off by 7 kJ/mol on average (8%) in 27 cases with no transition metal, which passed, and by 20 (24%) in 14 with one, which missed. Its 16 rates of abstraction are off threefold on average, which passed. Its 12 other rates are off twentyfold, and their changes between like cases by 106%, which missed. The worst are its only two of transition metals: Ti(NMe2)4 with NH3 is ten million times too slow, for no known reason, and Fe(CO)4 with H2, which changes spin, 20,000 times too fast. Its 20 activation energies are off by 7 kJ/mol (42%), which missed. In that order CCSD(T), which lacks that Ti case, is off by 6%, 16%, elevenfold, eightfold and 21%. Four more cases have no calculated rate. Nearly all the rates are of silanes and germanes, and none is of Mo, W, Ru, Rh or Ir, nor of an exchange between centres, a silylation, an addition to an oxo or a transfer of O.", "In 47 random cases with a rate, most of them small, a separate search from other random starts gave one over ten times higher in 1 (2%), by 300,000 times, and over ten times lower in 2.", "DFT refines only the potential's lowest saddle for a stage, unless that fails. "], "molecules": {"SnCl4": {"spin": "singlet", "reacting_bonds": ["Sn–Cl 2.28 Å, order 1.04"], "charges_e": ["Sn +0.56"], "dipole_D": 0.02, "symmetry_number": 12}, "SiH3": {"spin": "doublet", "dipole_D": 0.01, "symmetry_number": 3}, "SnCl3": {"spin": "doublet", "charges_e": ["Sn +0.51"], "dipole_D": 2.12, "symmetry_number": 3}, "SiH3Cl": {"spin": "singlet", "reacting_bonds": ["Si–Cl 2.05 Å, order 1.13"], "charges_e": ["Si +0.34"], "dipole_D": 1.34, "symmetry_number": 3}}, "reaction_enthalpy_at_298_K_kJ_mol": {"ωB97M-V": -114.8, "PW6B95-D3(BJ)": -117.4, "PBE0-D3(BJ)": -107.6, "r²SCAN-D4": -108.4, "CCSD(T)": -96.9, "range": "20.5 kJ/mol, 19% of their mean size", "signs": "agree"}, "of_which_zero_point_kJ_mol": 8.8, "reaction_entropy_at_298_K_J_mol_K": 18.1, "ωB97M-V_reaction_free_energy_at_1_bar_kJ_mol": {"100 °C": -121.7, "200 °C": -123.5, "300 °C": -125.3, "400 °C": -127.0}, "paths": [{"whole_spin": "doublet", "tries": 192, "path": "The lowest found. A lower one may exist.", "stages": [{"saddle_between": "the reactants' complex and the products' complex, by descents in DFT", "imaginary_mode_cm-1": "132i", "enthalpy_over_the_free_reactants_at_298_K_kJ_mol": {"ωB97M-V": 3.9, "PW6B95-D3(BJ)": -8.0, "PBE0-D3(BJ)": -6.2, "r²SCAN-D4": -4.6, "CCSD(T)": 16.0, "range": "24.0 kJ/mol, of values near zero", "signs": "differ"}, "of_which_zero_point_kJ_mol": 8.7, "entropy_at_298_K_J_mol_K": -134.6, "parting": ["Sn–Cl 2.54 Å, order 0.58"], "forming": ["Si–Cl 2.51 Å, order 0.51"], "other_bonds_between_the_two": ["Sn–Si 2.74 Å, order 0.52"], "charge_on_the_first_reactants_atoms_e": -0.13, "spin_on_them": 0.68, "structure_Å": "Sn 0.00 0.00 0.00; Cl -0.91 2.03 -0.51; Cl 1.95 -0.02 -1.26; Cl 0.35 0.15 2.28; Cl -2.03 -1.28 -0.84; Si -0.19 -2.73 0.05; H -1.12 -3.31 1.03; H -0.10 -3.42 -1.25; H 1.18 -2.66 0.66"}], "lowest_complexes_found": [{"what": "the reactants' complex", "enthalpy_over_the_free_reactants_at_298_K_kJ_mol": {"ωB97M-V": -7.8, "PW6B95-D3(BJ)": -19.0, "PBE0-D3(BJ)": -18.4, "r²SCAN-D4": -16.9, "range": "11.2 kJ/mol, 72% of their mean size", "signs": "agree"}, "entropy_at_298_K_J_mol_K": -134.2, "parting": ["Sn–Cl 2.32 Å, order 0.95"], "forming": ["Si–Cl 3.30 Å, order 0.07"], "other_bonds_between_the_two": ["Sn–Si 2.85 Å, order 0.43"], "charge_on_the_first_reactants_atoms_e": -0.13, "spin_on_them": 0.46}]}], "rates": {"°C": [100, 200, 300, 400], "log10_rate_constant_cm3_per_molecule_and_s": {"ωB97M-V": [-14.1, -13.8, -13.6, -13.5], "PW6B95-D3(BJ)": [-12.4, -12.5, -12.6, -12.6], "PBE0-D3(BJ)": [-12.6, -12.7, -12.7, -12.7], "r²SCAN-D4": [-12.9, -12.9, -12.9, -12.8], "CCSD(T)": [-15.7, -15.1, -14.7, -14.4], "range": [3.3, 2.6, 2.1, 1.8]}, "ωB97M-V_log10_chance_per_collision": [-4.7, -4.5, -4.3, -4.2], "ωB97M-V_limited_at_300_°C_by": "a saddle", "ωB97M-V_tunnelling_factor_at_the_highest_saddle": [1.0, 1.0, 1.0, 1.0]}, "doubts": ["Some of these results are doubtful; see the notes after them."], "notes_on_the_results": {"doubts": ["Its highest saddle lies below the free reactants in electronic energy, where transition-state theory overstates the rate. No barrier was sought on the way into the complex before it."]}, "run_times": ["search over shapes, conformers and spins, with the learned potential OrbMol-v2, 4 runs (4 to 5 atoms): 11 to 13 s each on 4 vCPUs (AMD EPYC, Intel Xeon).", "ωB97X-D3(BJ) relaxations and vibrations, and single points in four functionals, in PySCF, 2 runs (4 to 5 atoms): 143 to 148 s each on 8 vCPUs (AMD EPYC, Intel Xeon).", "ωB97X-D3(BJ) relaxations and vibrations, and single points in four functionals, in PySCF, 2 runs (4 to 5 atoms): 22 to 37 s each on 4 vCPUs (AMD EPYC).", "search for a reaction's path, with the learned potential OrbMol-v2, 2 runs (9 atoms): 104 to 249 s each on 16 vCPUs (AMD EPYC).", "ωB97X-D3(BJ) saddle search and vibrations, and single points in four functionals, in PySCF (9 atoms): 2,118 s on 8 vCPUs (AMD EPYC).", "ωB97X-D3(BJ) relaxation of a complex, its vibrations, and single points in four functionals, in PySCF (9 atoms): 1,063 s on 8 vCPUs (AMD EPYC).", "CCSD(T) in a triple-zeta basis, and MP2 in that and a quadruple-zeta one, in PySCF (9 atoms): 6,547 s on 16 vCPUs (AMD EPYC).", "CCSD(T) in a triple-zeta basis, and MP2 in that and a quadruple-zeta one, in PySCF, 2 runs (4 to 5 atoms): 290 to 489 s each on 8 vCPUs (AMD EPYC).", "CCSD(T) in a triple-zeta basis, and MP2 in that and a quadruple-zeta one, in PySCF, 2 runs (4 to 5 atoms): 16 to 24 s each on 4 vCPUs (AMD EPYC)."]}